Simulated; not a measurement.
{"material": "P6₃/mmc ZrNi₃(10-10) on Cmce Bi₂TeO₆(110)", "family": "metals on semiconductors and insulators", "design": {"substrate": "Bi2TeO6", "film": "ZrNi3", "fit": 1}, "method": "One abrupt interface between two stoichiometric slabs in vacuum, at 0 K, with the film strained to the substrate. Indices are on the axes of each space group's standard setting. Each crystal was relaxed beforehand in r²SCAN+rVV10 in VASP. The learned potential PET-MAD ranked its faces and endings, and with D3 chose the arrangement, and but for magnetic metals and some other magnets set the film's thinning and inner displacements and each slab's far face, which DFT holds as they are. r²SCAN+rVV10 in our DFT code (PAW, 480 eV, dipole correction) relaxed up to 6 Å on each side of the interface, and the same atoms of each slab alone, for up to three pairs of endings. The values are those of the pair with the highest work of separation less the cost of its two cuts, which is the potential's less what the bare slabs gain in DFT. Band edges are those of the unstrained bulk crystals in HSE06, plus any spin–orbit shift from r²SCAN in VASP, lined up by the atoms' potentials in each slab's middle, and followed to the interface along any field there.", "check_against_measurements": {"summary": "The barriers were compared with published measurements on 249 pairs, whatever face was measured and with a pair's two barriers related by its measured gap, and were 0.45 eV off for electrons and 0.53 for holes (root mean square), with the largest misses on wide gaps. Their differences between two substrates under one metal beat predicting none, though for electrons only narrowly without the gaps of over 5 eV, but those between two metals on one substrate didn't: they were 0.44 eV off against 0.38, though 70% of those measured at 0.2 eV or more had the right sign. The works were compared with those of 62 pairs, mostly from liquid drops on ceramics or glass and then raised by 28% (the median by which the solid metals' calculated surface energies exceed their liquids' measured surface tensions), and were 0.76 J/m² too high on average, most of all on nitrides, SiC and diamond, and their differences were worse than predicting none (1.04 against 0.54 J/m²). The dipole is unchecked. Where two metals' barriers were calculated to differ by 0.65 eV or more, the measured difference was typically a third of that, so a ranking of metals is the calculation's, and may not hold in real contacts. The 25 electron barriers that were calculated at 0.6 eV or less, with 1.5 eV or more for holes, were 0.5 eV too low on average. About a fifth of the library was added after this comparison: most of its magnets, ordered alloys and semimetals, every crystal of over 24 atoms, and those with Pr, Nd or a noble gas. Eleven electron barriers with those metals, seven of them Cr's, were then 0.77 eV off, or 0.43 without Cr on BN, which was 2.2 eV too low. Three more were stopped unfinished.", "properties": {"electron barrier": {"bar": "missed, with an error in a change of substrate of 0.63 eV, against a bar of 0.40 and 1.31 for predicting no change", "least_change_taken_as_resolved": "0.65 eV"}, "hole barrier": {"bar": "missed, with an error in a change of substrate of 0.80 eV, against a bar of 0.40 and 1.71 for predicting no change", "least_change_taken_as_resolved": "0.8 eV"}}, "failed": {"a barrier's change between two metals on one substrate": "an error of 0.44 eV, against a bar of 0.40 and 0.38 for predicting no change", "work of separation": "an error in a change of 1.04 J/m², against a bar of 0.45 and 0.54 for predicting no change"}}, "known_limit": "Against measurements of liquid metals on crystals with a gap, this method's works of separation did worse than predicting no change. They are those of ideal, clean faces, and can be many times the measured ones, above all on diamond, SiC and nitrides. Our DFT code often warns that a k-mesh, which is shifted off Γ, lacks the crystal's symmetry. For 107 bulk crystals with that warning, the HSE06 gaps were within 0.1 eV of VASP's. Its effect on the slabs is untested.", "warnings": ["Nothing tests how far the two crystals would react in time, or whether this interface could be grown. Other faces, endings or oxygen contents can give very different values."], "caution": "Some of these results are doubtful; see the notes after them.", "substrate": {"formula": "Bi2TeO6", "space_group": "Cmce", "lattice_lengths_A": [5.362, 16.491, 5.373], "face": "(110)", "cells_in_the_ending": 1, "outer_planes_before_relaxing": "BiO, O at 0.6 Å, TeO₂ at 1.1 Å, O at 1.7 Å (the cut goes through a plane of BiO₂, and leaves it partly filled, with BiO)", "on_the_relaxed_bare_face": "each element's outermost atom lies at a depth of 0.0 Å for O, 1.0 Å for Bi and 1.6 Å for Te", "hse06_gap_eV": 2.97, "r2scan_rvv10_gap_without_spin_orbit_coupling_eV": 2.15, "spin_orbit_coupling_included": true, "bare_ionisation_energy_eV": 7.63, "bare_electron_affinity_eV": 4.66}, "film": {"formula": "ZrNi3", "space_group": "P6_3/mmc", "lattice_lengths_A": [5.248, 5.248, 4.263], "face": "(10-10)", "cells_in_the_ending": 1, "outer_planes_before_relaxing": "ZrNi, Ni₂ at 0.8 Å, Ni₂ at 2.2 Å, ZrNi at 3.0 Å", "on_the_relaxed_bare_face": "each element's outermost atom lies at a depth of 0.0 Å for Zr and 0.2 Å for Ni", "note": "The lattice lengths are the unstrained crystal's, and the bare levels the strained film's.", "bare_work_function_eV": 3.96}, "fit": "2 cells of ZrNi₃(10-10) on 1 of Bi₂TeO₆(110), with [1-210] along [001], in 46.6 Å² and 120 atoms; the film is strained by +2.4% and +1.7% in the plane and −1.6% along its normal", "values": {"electron_barrier_eV": 0.03, "hole_barrier_eV": 2.94, "work_of_separation_J_per_m2": 4.09, "shortest_distance_across_A": 1.9, "interface_dipole_eV": -0.73}, "standard_errors": {"work_of_separation_J_per_m2": 0.02, "electron_barrier_eV": 0.22, "hole_barrier_eV": 0.22, "interface_dipole_eV": 0.26, "shortest_distance_across_A": 0.04}, "definitions": {"electron_barrier_eV": "The substrate's conduction edge less the Fermi level.", "hole_barrier_eV": "The Fermi level less the substrate's valence edge.", "work_of_separation_J_per_m2": "The energy to part the interface into two relaxed slabs, with the film still strained.", "shortest_distance_across_A": "The shortest distance between an atom of the substrate and one of the film.", "interface_dipole_eV": "How far joining raises the film's levels against the substrate's, from where a common vacuum level puts them.", "standard_errors": "Rough allowances for tied endings, a field in a slab, charge in r²SCAN's bands or a semimetal's gap on the k-mesh. They aren't statistical, and leave out the method's own error."}, "search": ["the learned potential PET-MAD, with D3's dispersion, relaxed 48 placings of 6 pairs of endings, and has a work of separation of 4.42 J/m² for this one", "Bi₂TeO₆ ends, before relaxing and in one cell of its face, in BiO, O at 0.6 Å, TeO₂ at 1.1 Å, O at 1.7 Å (the cut goes through a plane of BiO₂, and leaves it partly filled, with BiO)", "ZrNi₃ ends, before relaxing and in one cell of its face, in ZrNi, Ni₂ at 0.8 Å, Ni₂ at 2.2 Å, ZrNi at 3.0 Å"], "other_endings": ["in the same DFT with Bi₂TeO₆ ending in O, Bi at 0.5 Å, O at 0.8 Å, TeO₂ at 1.4 Å (the cut goes through a plane of BiO₂, and leaves it partly filled, with O), which ranks 0.02 J/m² behind: electron barrier 0.22 eV, hole barrier 2.74 eV, dipole −0.40 eV and work of separation 4.06 J/m², with a bare ionisation energy of 7.10 eV for Bi₂TeO₆ and Ni–O nearest across (its joined cell's furthest atom, of O, moved 3.05 Å; less sure, for charge in r²SCAN's own bands, a rearranged joined cell and the start of a reaction or of mixing)", "in the same DFT with Bi₂TeO₆ ending in Bi, O at 0.5 Å, O at 1.1 Å, TeO₂ at 1.7 Å (the cut goes through a plane of BiO₂, and leaves it partly filled, with O), which ranks 0.89 J/m² behind: electron barrier 0.21 eV, hole barrier 2.76 eV, dipole +0.27 eV and work of separation 3.28 J/m², with a bare ionisation energy of 6.44 eV for Bi₂TeO₆ and Ni–O nearest across (its joined cell's furthest atom, of O, moved 1.48 Å; less sure, for charge in r²SCAN's own bands, a rearranged joined cell, a rearranged bare slab and the start of a reaction or of mixing)", "another pair of endings ties with the first, in this ranking or in the potential's alone, so its values could have come first"], "bonding": "shortest distance across 1.90 Å (Ni–O, the film's atom first); contacts within 1.17 times their covalent radii and 0.7 Å of both atoms' shortest: Ni–O 10.7 per nm² at 1.90–1.96 Å, Zr–O 12.9 per nm² at 2.05–2.17 Å, Ni–Bi 2.1 per nm² at 2.55 Å", "structure": {"cell_A": [[5.373, 0.0, 0.0], [0.0, 8.67, 0.0], [0.0, 0.0, 48.0]], "symbols": "O Bi O O Te O O Bi O O Bi O O Te O O Bi O O Bi O O Te O O Bi O O Bi O O Te O O Bi O O Bi O O Te O O Bi O O Bi O O Te O O Bi O O Bi O O Te O O Bi O O Bi O O Te O O Bi O Zr Ni Ni Ni Ni Ni Ni Zr Zr Ni Ni Ni Ni Ni Ni Zr Zr Ni Ni Ni Ni Ni Ni Zr Zr Ni Ni Ni Ni Ni Ni Zr Zr Ni Ni Ni Ni Ni Ni Zr Zr Ni Ni Ni Ni Ni Ni Zr", "substrate_atoms": 72, "positions_from_the_learned_potential_A": [[2.07, 2.26, 7.01], [0.2, 5.5, 8.01], [2.38, 4.64, 8.36], [4.2, 7.06, 8.58], [2.68, 2.77, 8.63], [1.41, 7.13, 8.49], [3.1, 1.07, 9.34], [5.36, 0.05, 9.34], [4.46, 3.38, 9.25], [1.54, 2.81, 10.19], [2.73, 6.43, 10.1], [0.32, 5.34, 10.3], [4.08, 8.05, 11.07], [5.36, 3.63, 11.06], [1.33, 8.02, 11.05], [4.96, 1.91, 11.64], [2.76, 0.97, 11.87], [3.84, 4.43, 11.98], [1.14, 3.81, 12.59], [0.07, 7.27, 12.77], [2.29, 6.26, 13.06], [4.03, 0.21, 13.62], [2.69, 4.53, 13.62], [1.34, 0.17, 13.63], [3.08, 2.79, 14.18], [5.32, 1.83, 14.5], [4.03, 5.36, 14.76], [1.34, 4.52, 15.03], [2.63, 8.05, 15.29], [0.39, 7.09, 15.61], [4.03, 1.04, 16.16], [0.0, 5.35, 16.17], [1.34, 1.0, 16.18], [4.98, 3.62, 16.73], [2.74, 2.66, 17.05], [4.03, 6.19, 17.31], [1.34, 5.35, 17.58], [0.05, 0.21, 17.84], [2.29, 7.92, 18.16], [4.03, 1.87, 18.71], [2.69, 6.18, 18.72], [1.34, 1.83, 18.73], [3.08, 4.45, 19.28], [5.32, 3.49, 19.6], [4.03, 7.02, 19.86], [1.34, 6.18, 20.13], [2.63, 1.04, 20.39], [0.39, 0.07, 20.71], [4.03, 2.7, 21.26], [0.0, 7.01, 21.27], [1.34, 2.66, 21.28], [4.98, 5.28, 21.83], [2.72, 4.33, 22.13], [4.14, 7.89, 22.55], [1.52, 7.01, 22.6], [0.05, 1.75, 22.82], [2.25, 0.97, 23.45], [3.9, 3.31, 23.85], [2.74, 7.65, 23.93], [1.19, 3.45, 23.93], [3.17, 5.72, 24.17], [5.05, 4.87, 24.92], [3.87, 7.95, 26.99], [0.55, 7.36, 25.11], [2.58, 2.29, 25.19], [4.77, 1.3, 25.3], [3.86, 3.97, 26.69], [0.18, 8.67, 26.39], [0.96, 3.43, 27.6], [0.41, 6.73, 28.44], [2.19, 5.43, 27.45], [4.33, 1.35, 28.79], [4.35, 1.33, 40.99], [1.66, 1.33, 40.86], [0.45, 3.5, 40.33], [2.87, 3.5, 40.33], [2.93, 1.33, 38.86], [0.38, 1.34, 38.86], [1.66, 3.5, 38.18], [4.35, 3.5, 38.18], [1.66, 1.33, 36.58], [4.34, 1.33, 36.54], [3.11, 3.5, 35.84], [0.21, 3.51, 35.84], [0.21, 1.34, 34.43], [3.11, 1.33, 34.43], [4.35, 3.5, 33.74], [1.66, 3.51, 33.62], [4.34, 1.36, 32.13], [1.65, 1.34, 32.09], [0.41, 3.51, 31.33], [2.96, 3.51, 31.33], [2.81, 1.35, 30.01], [0.47, 1.3, 30.01], [1.75, 3.48, 29.32], [4.55, 3.39, 28.58], [4.35, 5.67, 40.99], [1.66, 5.67, 40.86], [0.45, 7.84, 40.33], [2.87, 7.84, 40.33], [2.93, 5.67, 38.86], [0.38, 5.67, 38.86], [1.66, 7.84, 38.18], [4.35, 7.84, 38.18], [1.66, 5.67, 36.58], [4.34, 5.67, 36.54], [3.11, 7.83, 35.84], [0.21, 7.84, 35.84], [0.21, 5.67, 34.43], [3.11, 5.67, 34.43], [4.34, 7.84, 33.74], [1.66, 7.83, 33.67], [4.35, 5.65, 32.13], [1.67, 5.66, 32.06], [0.33, 7.84, 31.47], [2.95, 7.83, 31.43], [2.92, 5.6, 29.94], [0.37, 5.55, 29.97], [1.63, 7.72, 29.51], [4.21, 7.88, 29.08]], "relaxed_positions_A": [[2.07, 2.26, 7.01], [0.2, 5.5, 8.01], [2.38, 4.64, 8.36], [4.2, 7.06, 8.58], [2.68, 2.77, 8.63], [1.41, 7.13, 8.49], [3.1, 1.07, 9.34], [5.36, 0.05, 9.34], [4.46, 3.38, 9.25], [1.54, 2.81, 10.19], [2.73, 6.43, 10.1], [0.32, 5.34, 10.3], [4.08, 8.05, 11.07], [5.36, 3.63, 11.06], [1.33, 8.02, 11.05], [4.96, 1.91, 11.64], [2.76, 0.97, 11.87], [3.84, 4.43, 11.98], [1.14, 3.81, 12.59], [0.07, 7.27, 12.77], [2.29, 6.26, 13.06], [4.03, 0.21, 13.62], [2.69, 4.53, 13.62], [1.34, 0.17, 13.63], [3.08, 2.79, 14.18], [5.32, 1.83, 14.5], [4.03, 5.36, 14.76], [1.34, 4.52, 15.03], [2.63, 8.05, 15.29], [0.39, 7.09, 15.61], [4.03, 1.04, 16.16], [0.0, 5.35, 16.17], [1.34, 1.0, 16.18], [4.98, 3.62, 16.73], [2.74, 2.66, 17.05], [4.03, 6.19, 17.31], [1.34, 5.35, 17.58], [0.05, 0.21, 17.84], [2.29, 7.92, 18.16], [4.03, 1.87, 18.71], [2.69, 6.18, 18.72], [1.34, 1.83, 18.73], [3.08, 4.45, 19.28], [5.32, 3.49, 19.6], [4.03, 7.02, 19.86], [1.34, 6.18, 20.13], [2.63, 1.04, 20.39], [0.39, 0.07, 20.71], [4.03, 2.7, 21.26], [0.0, 7.01, 21.27], [1.34, 2.66, 21.28], [4.98, 5.28, 21.83], [2.7, 4.32, 22.19], [4.13, 7.88, 22.51], [1.51, 7.01, 22.58], [0.05, 1.75, 22.84], [2.25, 0.96, 23.42], [3.89, 3.3, 23.85], [2.72, 7.66, 23.91], [1.2, 3.44, 23.93], [3.15, 5.72, 24.16], [5.03, 4.87, 24.94], [3.92, 7.91, 26.96], [0.57, 7.4, 25.07], [2.6, 2.29, 25.24], [4.75, 1.3, 25.28], [3.82, 3.94, 26.64], [0.18, 8.67, 26.38], [0.92, 3.45, 27.53], [0.45, 6.73, 28.41], [2.2, 5.44, 27.47], [4.34, 1.34, 28.73], [4.36, 1.33, 40.96], [1.67, 1.33, 40.83], [0.46, 3.5, 40.31], [2.88, 3.5, 40.31], [2.94, 1.33, 38.83], [0.39, 1.33, 38.84], [1.67, 3.5, 38.15], [4.35, 3.5, 38.15], [1.67, 1.33, 36.56], [4.35, 1.33, 36.51], [3.12, 3.5, 35.82], [0.22, 3.5, 35.82], [0.22, 1.34, 34.41], [3.11, 1.33, 34.41], [4.35, 3.5, 33.72], [1.67, 3.5, 33.6], [4.35, 1.36, 32.11], [1.66, 1.33, 32.04], [0.43, 3.52, 31.3], [2.96, 3.51, 31.28], [2.82, 1.34, 29.96], [0.49, 1.32, 29.97], [1.74, 3.46, 29.28], [4.55, 3.39, 28.61], [4.36, 5.67, 40.96], [1.67, 5.67, 40.83], [0.46, 7.83, 40.31], [2.88, 7.84, 40.31], [2.94, 5.67, 38.83], [0.39, 5.67, 38.84], [1.67, 7.84, 38.15], [4.35, 7.84, 38.15], [1.67, 5.67, 36.56], [4.35, 5.67, 36.51], [3.12, 7.83, 35.82], [0.22, 7.84, 35.82], [0.22, 5.67, 34.41], [3.11, 5.67, 34.41], [4.35, 7.83, 33.72], [1.67, 7.83, 33.66], [4.36, 5.64, 32.11], [1.68, 5.67, 32.04], [0.35, 7.85, 31.44], [2.95, 7.83, 31.4], [2.94, 5.59, 29.91], [0.4, 5.58, 29.95], [1.64, 7.76, 29.47], [4.24, 7.87, 29.08]], "largest_force_eV_per_A": 0.018}, "notes_on_the_results": {"warnings": ["Bi₂TeO₆'s bare levels, and so the dipole, are those of its partly filled plane, and may be far from a real surface's. So may the line-up, where the crystals hardly bond.", "The Fermi level has reached r²SCAN's own conduction band, whose carriers hold it back, so the barriers are less sure. The edges are read just behind the relaxed atoms.", "The joined cell has rearranged, moving an atom of O in Bi₂TeO₆ by 2.1 Å, and another search could end elsewhere.", "The crystals have begun to react or mix, and the values include that. These atoms have lost at least half of their shortest bonds to their own crystal, and are bonded to the other: 1 O of Bi₂TeO₆ (from Te to Zr), 1 O of Bi₂TeO₆ (from Bi to Ni) and 2 O of Bi₂TeO₆ (from Te to Ni)."]}, "run_times": ["structure search with the learned potential PET-MAD and D3 (120 atoms): 473 s on 16 vCPUs (Intel Xeon).", "r²SCAN+rVV10 potentials and edges of a bulk crystal in our DFT code (18 atoms): 8 s on 16 vCPUs (AMD EPYC).", "HSE06 band edges of a bulk crystal in our DFT code (18 atoms): 26 s on 16 vCPUs (Intel Xeon).", "r²SCAN+rVV10 relaxation of a slab in our DFT code, 7 runs (48 to 120 atoms): 51 to 1,473 s each on 16 vCPUs (AMD EPYC, Intel Xeon).", "r²SCAN+rVV10 single point of a slab in our DFT code, 7 runs (48 to 120 atoms): 64 to 675 s each on 16 vCPUs (AMD EPYC, Intel Xeon)."]}